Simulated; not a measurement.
{"material": "Fm-3m Al(111) on Fm-3m YN(100)", "family": "metals on semiconductors and insulators", "design": {"substrate": "YN", "film": "Al", "fit": 1}, "method": "One abrupt interface between two stoichiometric slabs in vacuum, at 0 K, with the film strained to the substrate. Each crystal was relaxed beforehand in r²SCAN+rVV10 in VASP. The learned potential PET-MAD ranked its faces and endings, and with D3 chose the arrangement, and but for a ferromagnet set the film's thinning and inner displacements and each slab's far face, which DFT holds as they are. r²SCAN+rVV10 in our DFT code (PAW, 480 eV, dipole correction) relaxed up to 6 Å on each side of the interface, and the same atoms of each slab alone, for up to three pairs of endings. The values are those of the pair with the highest work of separation less what its two cuts cost in the potential. Band edges are those of the unstrained bulk crystals in HSE06, plus any spin–orbit shift from r²SCAN in VASP, lined up by the atoms' potentials in each slab's middle, and followed to the interface along any field there.", "check_against_measurements": {"summary": "The barriers were compared with published measurements on 249 pairs, whatever face was measured and with a pair's two barriers related by its measured gap, and were 0.45 eV off for electrons and 0.53 for holes (root mean square), with the largest misses on wide gaps. Their differences between two substrates under one metal beat predicting none, though for electrons only narrowly without the gaps of over 5 eV, but those between two metals on one substrate didn't: they were 0.44 eV off against 0.38, though 70% of those measured at 0.2 eV or more had the right sign. The works were compared with those of 62 pairs, mostly from liquid drops on ceramics or glass and then raised by 28% (the median by which the solid metals' calculated surface energies exceed their liquids' measured surface tensions), and were 0.76 J/m² too high on average, most of all on nitrides, SiC and diamond, and their differences were worse than predicting none (1.04 against 0.54 J/m²). The dipole is unchecked. Where two metals' barriers were calculated to differ by 0.65 eV or more, the measured difference was typically a third of that, so a ranking of metals is the calculation's, and may not hold in real contacts. The 25 electron barriers that were calculated at 0.6 eV or less, with 1.5 eV or more for holes, were 0.5 eV too low on average. About a fifth of the library was added after this comparison: most of its magnets, ordered alloys and semimetals, every crystal of over 24 atoms, and those with Pr, Nd or a noble gas. Eleven electron barriers with those metals, seven of them Cr's, were then 0.77 eV off, or 0.43 without Cr on BN, which was 2.2 eV too low. Three more were stopped unfinished.", "properties": {"electron barrier": {"bar": "missed, with an error in a change of substrate of 0.63 eV, against a bar of 0.40 and 1.31 for predicting no change", "least_change_taken_as_resolved": "0.65 eV"}, "hole barrier": {"bar": "missed, with an error in a change of substrate of 0.80 eV, against a bar of 0.40 and 1.71 for predicting no change", "least_change_taken_as_resolved": "0.8 eV"}}, "failed": {"a barrier's change between two metals on one substrate": "an error of 0.44 eV, against a bar of 0.40 and 0.38 for predicting no change", "work of separation": "an error in a change of 1.04 J/m², against a bar of 0.45 and 0.54 for predicting no change"}}, "known_limit": "Against measurements of liquid metals on crystals with a gap, this method's works of separation did worse than predicting no change. They are those of ideal, clean faces, and can be many times the measured ones, above all on diamond, SiC and nitrides. Our DFT code often warns that a k-mesh, which is shifted off Γ, lacks the crystal's symmetry. For 107 bulk crystals with that warning, the HSE06 gaps were within 0.1 eV of VASP's. Its effect on the slabs is untested.", "warnings": ["Nothing tests whether the two crystals would react, or whether this interface could be grown. Other faces, endings or oxygen contents can give very different values."], "caution": "Some of these results are doubtful; see the notes after them.", "substrate": {"formula": "YN", "space_group": "Fm-3m", "lattice_lengths_A": [4.887, 4.887, 4.887], "face": "(100)", "cells_in_the_ending": 1, "outer_planes_before_relaxing": "YN, YN at 2.4 Å", "hse06_gap_eV": 1.06, "spin_orbit_coupling_included": true, "bare_ionisation_energy_eV": 3.99, "bare_electron_affinity_eV": 2.92}, "film": {"formula": "Al", "space_group": "Fm-3m", "lattice_lengths_A": [3.978, 3.978, 3.978], "face": "(111)", "cells_in_the_ending": 1, "outer_planes_before_relaxing": "Al, Al at 2.3 Å", "bare_work_function_eV": 4.18}, "fit": "5 cells of Al(111) on 3 of YN(100), with [1-21] along [001], in 35.8 Å² and 90 atoms; the film is strained by +4.2% and +0.3% in the plane and −1.5% along its normal", "values": {"electron_barrier_eV": -0.25, "hole_barrier_eV": 1.32, "work_of_separation_J_per_m2": 1.41, "shortest_distance_across_A": 1.97, "interface_dipole_eV": 1.51}, "standard_errors": {"electron_barrier_eV": 0.25, "hole_barrier_eV": 0.25}, "definitions": {"electron_barrier_eV": "The substrate's conduction edge less the Fermi level.", "hole_barrier_eV": "The Fermi level less the substrate's valence edge.", "work_of_separation_J_per_m2": "The energy to part the interface into two relaxed slabs, with the film still strained.", "shortest_distance_across_A": "The shortest distance between an atom of the substrate and one of the film.", "interface_dipole_eV": "How far joining raises the film's levels against the substrate's, from where a common vacuum level puts them.", "standard_errors": "Rough allowances for tied endings, a field in a slab or charge in r²SCAN's bands. They aren't statistical, and leave out the method's own error."}, "search": ["the learned potential PET-MAD, with D3's dispersion, relaxed 32 placings, and has a work of separation of 1.65 J/m² for this one", "YN ends, before relaxing and in one cell of its face, in YN, YN at 2.4 Å"], "other_endings": [], "bonding": "shortest distance across 1.97 Å (Al–N, the film's atom first); contacts within 1.17 times their covalent radii and 0.7 Å of both atoms' shortest: Al–N 5.6 per nm² at 1.97 Å, Al–Y 8.4 per nm² at 3.10–3.13 Å", "structure": {"cell_A": [[3.455, 3.455, 0.0], [-6.911, 3.455, 0.0], [0.0, 0.0, 50.4]], "symbols": "Y N Y N Y N Y N Y N Y N Y N Y N Y N Y N Y N Y N Y N Y N Y N Y N Y N Y N Y N Y N Y N Y N Y N Y N Y N Y N Y N Y N Y N Y N Al Al Al Al Al Al Al Al Al Al Al Al Al Al Al Al Al Al Al Al Al Al Al Al Al Al Al Al Al Al", "substrate_atoms": 60, "positions_from_the_learned_potential_A": [[-1.73, 5.18, 7.11], [-3.46, 3.45, 7.15], [-3.45, 3.46, 9.49], [-1.73, 5.18, 9.47], [-1.73, 5.18, 11.94], [-0.0, 3.46, 11.94], [-3.46, 3.46, 14.39], [-1.73, 5.18, 14.39], [-1.73, 5.18, 16.83], [-3.46, 6.91, 16.83], [-3.46, 3.46, 19.27], [-1.73, 5.18, 19.27], [-1.73, 5.18, 21.72], [-0.0, 3.46, 21.72], [-3.46, 3.46, 24.16], [-1.73, 5.18, 24.16], [-1.72, 5.18, 26.6], [3.45, 3.46, 26.64], [-3.51, 3.51, 29.01], [-1.73, 5.18, 29.12], [-5.18, 5.18, 7.11], [3.45, 3.45, 7.15], [-6.91, 3.46, 9.49], [1.72, 1.73, 9.47], [1.73, 1.73, 11.94], [-3.46, 3.46, 11.94], [3.46, 3.46, 14.39], [-5.18, 5.18, 14.39], [1.73, 1.73, 16.83], [-0.0, 3.46, 16.83], [0.0, 0.0, 19.27], [1.73, 1.73, 19.27], [1.73, 1.73, 21.72], [-3.46, 3.46, 21.72], [0.0, 0.0, 24.16], [1.73, 1.73, 24.16], [-5.18, 5.18, 26.58], [-0.02, 3.48, 26.65], [-6.91, 3.46, 29.04], [1.72, 1.73, 28.86], [-1.73, 1.73, 7.11], [-0.0, 3.45, 7.15], [0.0, 3.46, 9.49], [-1.73, 1.73, 9.47], [-1.73, 1.73, 11.94], [3.46, 3.46, 11.94], [-0.0, 3.46, 14.39], [-1.73, 1.73, 14.39], [-1.73, 1.73, 16.83], [-3.46, 3.46, 16.83], [-0.0, 3.46, 19.27], [-1.73, 1.73, 19.27], [-1.73, 1.73, 21.72], [3.46, 3.46, 21.72], [-0.0, 3.46, 24.16], [-1.73, 1.73, 24.16], [-1.73, 1.73, 26.6], [-3.44, 3.44, 26.65], [0.06, 3.4, 29.01], [-1.73, 1.73, 29.12], [2.35, 2.38, 43.29], [-2.95, 5.36, 41.0], [-4.12, 4.19, 38.75], [2.33, 2.35, 36.49], [-2.94, 5.28, 34.26], [-4.08, 4.08, 32.05], [0.28, 4.45, 43.29], [1.89, 3.98, 41.0], [0.72, 2.81, 38.75], [0.25, 4.42, 36.49], [1.81, 3.99, 34.25], [0.6, 2.85, 32.06], [-0.41, 1.69, 43.29], [1.19, 1.21, 41.0], [0.02, 0.05, 38.75], [-0.44, 1.66, 36.49], [1.18, 1.2, 34.26], [3.45, 3.45, 32.15], [-5.25, 3.07, 43.29], [-3.64, 2.6, 41.0], [-1.36, 4.88, 38.75], [-5.27, 3.04, 36.49], [-3.67, 2.5, 34.19], [-1.63, 5.08, 31.07], [-2.49, 3.76, 43.29], [-0.88, 3.29, 41.0], [-2.05, 2.12, 38.75], [-2.51, 3.73, 36.49], [-0.97, 3.26, 34.2], [-1.83, 1.82, 31.07]], "relaxed_positions_A": [[-1.73, 5.18, 7.11], [-3.46, 3.45, 7.15], [-3.45, 3.46, 9.49], [-1.73, 5.18, 9.47], [-1.73, 5.18, 11.94], [0.0, 3.46, 11.94], [-3.46, 3.46, 14.39], [-1.73, 5.18, 14.39], [-1.73, 5.18, 16.83], [-3.46, 6.91, 16.83], [-3.46, 3.46, 19.27], [-1.73, 5.18, 19.27], [-1.73, 5.18, 21.72], [0.0, 3.46, 21.72], [-3.46, 3.46, 24.16], [-1.73, 5.18, 24.16], [-1.72, 5.18, 26.61], [3.46, 3.46, 26.62], [-3.51, 3.51, 29.01], [-1.72, 5.18, 29.08], [-5.18, 5.18, 7.11], [3.45, 3.45, 7.15], [-6.91, 3.46, 9.49], [1.72, 1.73, 9.47], [1.73, 1.73, 11.94], [-3.46, 3.46, 11.94], [3.46, 3.46, 14.39], [-5.18, 5.18, 14.39], [1.73, 1.73, 16.83], [0.0, 3.46, 16.83], [0.0, 0.0, 19.27], [1.73, 1.73, 19.27], [1.73, 1.73, 21.72], [-3.46, 3.46, 21.72], [0.0, 0.0, 24.16], [1.73, 1.73, 24.16], [-5.18, 5.19, 26.58], [-0.01, 3.47, 26.63], [-6.9, 3.46, 29.04], [1.73, 1.73, 28.86], [-1.73, 1.73, 7.11], [-0.0, 3.45, 7.15], [0.0, 3.46, 9.49], [-1.73, 1.73, 9.47], [-1.73, 1.73, 11.94], [3.46, 3.46, 11.94], [0.0, 3.46, 14.39], [-1.73, 1.73, 14.39], [-1.73, 1.73, 16.83], [-3.46, 3.46, 16.83], [0.0, 3.46, 19.27], [-1.73, 1.73, 19.27], [-1.73, 1.73, 21.72], [3.46, 3.46, 21.72], [0.0, 3.46, 24.16], [-1.73, 1.73, 24.16], [-1.73, 1.73, 26.61], [-3.44, 3.44, 26.63], [0.06, 3.41, 29.01], [-1.73, 1.74, 29.08], [2.32, 2.32, 43.33], [-2.98, 5.3, 41.04], [-4.15, 4.14, 38.79], [2.3, 2.29, 36.52], [-2.95, 5.23, 34.24], [-4.11, 4.1, 32.02], [0.25, 4.4, 43.33], [1.86, 3.92, 41.04], [0.69, 2.76, 38.79], [0.23, 4.37, 36.52], [1.77, 3.98, 34.23], [0.66, 2.78, 32.01], [-0.44, 1.63, 43.33], [1.17, 1.16, 41.04], [-0.0, -0.01, 38.79], [-0.46, 1.6, 36.52], [1.15, 1.17, 34.25], [3.43, 3.42, 32.14], [-5.28, 3.01, 43.33], [-3.67, 2.54, 41.04], [-1.38, 4.83, 38.79], [-5.3, 2.99, 36.52], [-3.71, 2.47, 34.14], [-1.62, 5.07, 31.05], [-2.51, 3.7, 43.33], [-0.91, 3.23, 41.04], [-2.08, 2.06, 38.79], [-2.54, 3.68, 36.52], [-1.01, 3.21, 34.11], [-1.84, 1.84, 31.05]], "largest_force_eV_per_A": 0.028}, "notes_on_the_results": {"warnings": ["The Fermi level has reached r²SCAN's own conduction band, whose carriers hold it back, so the barriers are less sure. The edges are read just behind the relaxed atoms.", "A negative barrier's size isn't reliable, since the edges were corrected after the charge had settled, and the k-mesh misses the band's extremum. It means that there is little or no barrier, and that the other is about the gap."]}, "run_times": ["structure search with the learned potential PET-MAD and D3 (90 atoms): 94 s on 16 vCPUs (Intel Xeon).", "r²SCAN+rVV10 potentials and edges of a bulk crystal in our DFT code (2 atoms): 4 s on 16 vCPUs (AMD EPYC).", "HSE06 band edges of a bulk crystal in our DFT code (2 atoms): 5 s on 16 vCPUs (AMD EPYC).", "r²SCAN+rVV10 relaxation of a slab in our DFT code, 3 runs (30 to 90 atoms): 21 to 111 s each on 16 vCPUs (AMD EPYC).", "r²SCAN+rVV10 single point of a slab in our DFT code, 3 runs (30 to 90 atoms): 48 to 91 s each on 16 vCPUs (AMD EPYC, Intel Xeon)."]}